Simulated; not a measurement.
{"property": "nucleation of a metal on a surface: a small cluster, flat against heaped", "metal": "Sn", "atoms": 4, "substrate": "α-cristobalite SiO₂(101) with 4.9 F per nm²", "series": ["Sn clusters on α-cristobalite SiO₂(101) with 4.9 F per nm², by the number of atoms", "Clusters of 4 atoms on α-cristobalite SiO₂(101) with 4.9 F per nm², by the metal", "Clusters of 4 Sn atoms, by the substrate"], "slab": "The slab was cut from the bulk crystal, with two sheets of tetrahedra. Its lowest layers are held at the bulk's places, and their cut bonds are capped with H. Its top was annealed with the learned potential PET-MAD-S 1.6, and r²SCAN+rVV10 then chose among several forms. Its cell has 104 atoms.", "method": "Plane-wave PAW DFT, with a dipole correction, a 2×2 k-mesh and 0.03 eV of Gaussian smearing, from which the energies are extrapolated to none. r²SCAN+rVV10 (cutoff 570 eV) chose the structures. PBEsol (510 eV) and rev-vdW-DF2 (510 eV) relaxed those again wherever they give a value, with no wider search. All are on r²SCAN+rVV10's lattice. HSE06+D3(BJ) (510 eV) gives single points on r²SCAN+rVV10's structures. In the DFT code each final energy had a search for lower electronic states with collinear spins, which doesn't try every magnetic order. There is no spin–orbit, zero-point or thermal term, and no vibrations were calculated. The free atom is in each method's lowest state, which needn't be the real atom's.", "search": "The learned potentials PET-MAD-S v1.6.0 and PET-OMat-S v1.0.0 (with D3) and a third one relaxed 450 random, grown and altered starts, and any that split or came within 4.3 Å of its periodic image was dropped. r²SCAN+rVV10 at 450 eV on a 1×1 k-mesh shifted off Γ began to relax 18 of their low structures, and went on with 8, of which 4 had the full settings. A potential also chose some of the relaxations' steps, but every structure here ends on DFT's own forces (at most 0.06 eV/Å, or 0.08 in the other relaxed methods).", "definitions": "A cluster is heaped if an atom sits on top of others, or stands over 1.2 Å above one and clearly further from the slab, so an upright one counts. Any other is called flat, and can be tilted, puckered or even three-dimensional. Either may be a saddle. One under which a bond of the slab has parted counts apart, as reacted. Reactions, alloying and defects weren't searched for. But for their difference, the energies are of the lower of flat and heaped, and a positive binding is a gain.", "known_errors": "This method missed our own marks against measurements. In r²SCAN+rVV10, dimers' binding on metals had a median error of 47% (0.09 eV; always guessing the measured median gives 34%), too strong in 6 of 14, with the right sign in 10 of 11 changes over 0.1 eV. Lone atoms' binding, nearly all on metals, had a median error of 26% (0.53 eV; always guessing the measured median gives 15%), too strong in 21 of 26, with the right sign in 48 of 62 changes over 0.1 eV. Whether the flat cluster of six is the lower gave the observed wetting in 50 of 59 pairs, and wrongly said 'wets' in 9 and 'does not wet' in 0, while guessing that metals alone are wetted gets 50. No nitride, silica or passivated face was among these. A search of twice the effort from another seed, on 25 random pairs of this sort, ended over 0.1 eV lower for 8 of 129 structures and as much higher for 1 (by at most 1.2 eV, or 11% of that one's binding against free atoms). It found 6 forms that the first hadn't, and missed 3. With a denser mesh (and a metal one layer thicker) or a wider sheet, the binding per atom of 12 clusters of four against free atoms moved by at most 0.09 eV (2%). Heaped less flat moved by at most 0.11 eV (10% of its mean size), but for one case whose new search missed the lowest heap, by 2.0 eV.", "doubts": ["Some of these results are doubtful; see the notes after them."], "note": "Its flat form's atoms differ in height by 1.8 Å, so that form isn't a level layer.", "energies_eV": {"heaped less flat, for the whole cluster (positive if flat is lower)": {"r²SCAN+rVV10": 0.0, "PBEsol": -0.03, "rev-vdW-DF2": 0.0, "HSE06+D3(BJ)": 0.01}, "binding per atom, against lone adatoms": {"r²SCAN+rVV10": 2.09, "PBEsol": 2.36, "rev-vdW-DF2": 2.13, "HSE06+D3(BJ)": 2.05}, "binding of the last atom, against a lone adatom": {"r²SCAN+rVV10": 3.23, "PBEsol": 3.71, "rev-vdW-DF2": 3.32}, "binding per atom, against free atoms": {"r²SCAN+rVV10": 2.38, "PBEsol": 2.53, "rev-vdW-DF2": 2.39, "HSE06+D3(BJ)": 2.41}, "binding against two clusters, of 2 and 2 atoms": {"r²SCAN+rVV10": 3.84, "PBEsol": 4.24, "rev-vdW-DF2": 3.76, "HSE06+D3(BJ)": 3.77}}, "agreement_on_the_sign": {"heaped less flat, for the whole cluster (positive if flat is lower)": "too close to tell, as a value is within 0.05 eV of zero", "binding per atom, against lone adatoms": "all 4 methods agree"}, "structures_in_r²SCAN+rVV10": {"surface_cell_ang": [[12.86, 0.0], [-2.05, 12.69]], "flat": {"shape": "planar", "raised_atoms": 0, "distances_between_neighbours_ang": [2.81, 2.83, 2.83, 2.84, 2.95], "each_atom's_nearest_in_the_slab_ang": ["F 3.60", "F 3.65", "F 3.99", "F 3.17"], "heights_over_the_clean_slab's_highest_atom_but_H_ang": [2.23, 1.52, 3.33, 2.56], "largest_move_of_a_slab_atom_but_H_ang": 0.16, "bader_charge_e": 0.12, "atoms'_Hirshfeld_moments_muB": [0.0, 0.0, 0.0, 0.0], "moment_of_the_cell_muB": 0.0, "highest_filled_and_lowest_empty_level_on_the_mesh_from_the_vacuum_eV": [-5.12, -3.79], "binding_within_the_cluster_lifted_off_and_frozen_eV": 9.11, "binding_of_that_frozen_cluster_to_the_slab_eV": 0.42, "distance_to_its_periodic_image_ang": 9.2, "atoms_from_its_middle_ang": ["Sn 0.94 2.21 -0.18", "Sn 1.06 -0.53 -0.89", "Sn -1.02 0.52 0.92", "Sn -0.99 -2.20 0.15"], "nearest_slab_atoms_ang": ["F -2.45 -1.09 -2.44", "F 3.19 1.63 -2.93", "O -0.92 0.45 -3.82"]}, "heaped": {"shape": "planar", "raised_atoms": 1, "distances_between_neighbours_ang": [2.82, 2.83, 2.83, 2.84, 2.95], "each_atom's_nearest_in_the_slab_ang": ["F 3.63", "F 3.12", "F 3.60", "F 4.15"], "heights_over_the_clean_slab's_highest_atom_but_H_ang": [1.46, 2.46, 2.47, 3.51], "largest_move_of_a_slab_atom_but_H_ang": 0.14, "bader_charge_e": 0.12, "atoms'_Hirshfeld_moments_muB": [0.0, 0.0, 0.0, 0.0], "moment_of_the_cell_muB": 0.0, "highest_filled_and_lowest_empty_level_on_the_mesh_from_the_vacuum_eV": [-5.14, -3.78], "binding_within_the_cluster_lifted_off_and_frozen_eV": 9.11, "binding_of_that_frozen_cluster_to_the_slab_eV": 0.42, "distance_to_its_periodic_image_ang": 9.4, "atoms_from_its_middle_ang": ["Sn 0.96 -0.48 -1.02", "Sn -1.11 -2.15 -0.01", "Sn 1.07 2.16 -0.01", "Sn -0.93 0.47 1.04"], "nearest_slab_atoms_ang": ["F -2.57 -0.95 -2.49", "F 3.06 1.73 -2.98"]}}, "states_in_HSE06+D3(BJ)": {"flat": {"moment_of_the_cell_muB": 0.0, "highest_filled_and_lowest_empty_level_on_the_mesh_from_the_vacuum_eV": [-5.33, -3.56]}, "heaped": {"moment_of_the_cell_muB": 0.0, "highest_filled_and_lowest_empty_level_on_the_mesh_from_the_vacuum_eV": [-5.34, -3.55]}, "clean slab": {"band_edges_from_the_vacuum_on_a_2x2_mesh_through_Gamma_eV": [-10.29, -2.06]}, "D3's_part_of_heaped_less_flat_which_can_jump_with_coordination_eV": 0.02}, "lone_adatom": {"binding_against_the_free_atom_eV": {"r²SCAN+rVV10": 0.3, "PBEsol": 0.16, "rev-vdW-DF2": 0.26, "HSE06+D3(BJ)": 0.36}, "in_r²SCAN+rVV10": {"each_atom's_nearest_in_the_slab_ang": ["F 2.73"], "heights_over_the_clean_slab's_highest_atom_but_H_ang": [1.54], "largest_move_of_a_slab_atom_but_H_ang": 0.04, "bader_charge_e": 0.06, "atoms'_Hirshfeld_moments_muB": [1.8], "moment_of_the_cell_muB": 2.0, "highest_filled_and_lowest_empty_level_on_the_mesh_from_the_vacuum_eV": [-4.48, -3.56]}}, "free_atom's_unpaired_electrons": {"r²SCAN+rVV10": 2.0, "PBEsol": 2.0, "rev-vdW-DF2": 2.0, "HSE06+D3(BJ)": 2.0}, "clean_slab_in_r²SCAN+rVV10": {"band_edges_from_the_vacuum_on_a_2x2_mesh_through_Gamma_eV": [-9.39, -2.32]}, "other_runs": "Those of the lone adatom, the clean slab and the other references are in this pair's record of two atoms, and each smaller cluster's in its own.", "notes_on_the_results": {"doubts": ["The program questioned the state or energy of the free atom in PBEsol (fractionally_occupied_shell) and the free atom in rev-vdW-DF2 (fractionally_occupied_shell)."]}, "run_times": ["relaxations with a learned potential, and not DFT, 5 runs (108 atoms): 1 to 12 s each on one shared H100.", "search for a cluster's structures on the learned potential PET-MAD-S v1.6.0 (108 atoms): 717 s on 8 vCPUs (AMD EPYC).", "search for a cluster's structures on the learned potential PET-OMat-S v1.0.0 (108 atoms): 695 s on 8 vCPUs (AMD EPYC).", "r²SCAN+rVV10 points of a first look at a cluster, in the DFT code, 8 runs (108 atoms): 105 to 226 s each on 8 vCPUs (AMD EPYC, AMD EPYC 9755, Intel Xeon).", "r²SCAN+rVV10 points of a first look at a cluster (first steps chosen on PET-MAD-S v1.6.0, corrected to them), in the DFT code, 5 runs (108 atoms): 97 to 511 s each on 8 vCPUs (AMD EPYC, AMD EPYC 9755).", "r²SCAN+rVV10 points of a first look at a cluster (first steps chosen on PET-OMat-S v1.0.0, corrected to them), in the DFT code, 5 runs (108 atoms): 118 to 212 s each on 8 vCPUs (AMD EPYC, AMD EPYC 9755).", "r²SCAN+rVV10 points that relax a cluster (first steps chosen on PET-MAD-S v1.6.0, corrected to them), in the DFT code, 3 runs (108 atoms): 101 to 719 s each on 8 vCPUs (AMD EPYC, Intel Xeon).", "r²SCAN+rVV10 points that relax a cluster, in the DFT code, 5 runs (108 atoms): 27 to 252 s each on 8 vCPUs (AMD EPYC, AMD EPYC 9755).", "r²SCAN+rVV10 points that relax a cluster, with the search for lower states (first steps chosen on PET-MAD-S v1.6.0, corrected to them), in the DFT code (108 atoms): 150 s on 16 vCPUs (AMD EPYC).", "r²SCAN+rVV10 points that relax a cluster, with the search for lower states, in the DFT code, 3 runs (108 atoms): 385 to 441 s each on 16 vCPUs (AMD EPYC 9755, Intel Xeon).", "PBEsol points that relax a cluster, with the search for lower states (first steps chosen on PET-MAD-S v1.6.0, corrected to them), in the DFT code (108 atoms): 232 s on 16 vCPUs (Intel Xeon).", "rev-vdW-DF2 points that relax a cluster, with the search for lower states (first steps chosen on PET-MAD-S v1.6.0, corrected to them), in the DFT code (108 atoms): 188 s on 16 vCPUs (AMD EPYC 9755).", "HSE06+D3(BJ) single point of a cluster on its slab, with the search for lower states, in the DFT code, 2 runs (108 atoms): 655 to 1,208 s each on 32 vCPUs (AMD EPYC, AMD EPYC 9755).", "r²SCAN+rVV10 single points of a cluster lifted off its slab, with the search for lower states, in the DFT code, 2 runs (4 atoms): 60 to 164 s each on 8 vCPUs (AMD EPYC, Intel Xeon).", "PBEsol points that relax a cluster, with the search for lower states, in the DFT code (108 atoms): 266 s on 16 vCPUs (Intel Xeon).", "rev-vdW-DF2 points that relax a cluster, with the search for lower states, in the DFT code (108 atoms): 277 s on 16 vCPUs (AMD EPYC 9755)."]}